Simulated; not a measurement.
{"formula": "Y2CuSn3", "space_group": "Fmmm", "property": "plasma frequency and Fermi velocity", "method": {"name": "r²SCAN", "program": "The DFT code and BoltzTraP2 26.3.1", "known_error": "In our tests on 28 metals, its plasma frequencies missed the measured ones by 13% in the median and were mostly too high, most of all in the magnets Fe and FeSn, at 1.7 and 2.6 times the measured."}, "notes": ["BoltzTraP2 interpolated the bands from 2116 irreducible k-points. The sums over the Fermi surface are at 300 K, without spin–orbit coupling. The plasma frequency is Drude's, unscreened. All electrons are taken to have one mean free path λ, which isn't calculated. Correlations that make electrons heavier are left out."], "structure": {"cell": {"a": 8.257, "b": 9.056, "c": 15.719}, "sites": [["Y", "8f", 0.25, 0.25, 0.25], ["Y", "8g", 0.2385, 0, 0], ["Cu", "8i", 0, 0, 0.329], ["Sn", "8i", 0, 0, 0.1725], ["Sn", "16m", 0, 0.2283, 0.4122]], "relaxed_in": "r²SCAN", "starting_structure": "a guess, made by putting other elements into a known structure and scaling its cell"}, "values": {"plasma_frequency_eV": 3.06, "rms_fermi_velocity_1e5_m_per_s": 5.23, "resistivity_times_mean_free_path_1e-16_ohm_m2": 29.0, "lowest_plasma_frequency_eV": 2.64, "highest_plasma_frequency_eV": 3.52, "resistivity_times_mean_free_path_along_best_axis_1e-16_ohm_m2": 23.6, "resistivity_times_mean_free_path_along_worst_axis_1e-16_ohm_m2": 32.9}, "ground_state": {"method": "r²SCAN", "program": "dft", "energy_above_hull_meV_per_atom": 155, "magnetic_order": "none"}, "notes_on_the_results": {"notes": ["The plasma frequency is 3.52 eV along b, 2.97 along c and 2.64 along a, with a root mean square of 3.06. On their own k-mesh, these sums have 0.32 states per eV and atom at the Fermi level.", "The resistivity times λ is 23.6 × 10⁻¹⁶ Ω m² along b, 32.7 along c and 32.9 along a, with a harmonic mean of 29.0."]}, "run_times": {"this_property": ["r²SCAN single point with band energies, 10 runs (12 atoms, 189 k-points): from 12 s (bands at 54 k-points) to 97 s (bands at 1,058 k-points) on 16 vCPUs (AMD EPYC), summing to 6.9 min.", "BoltzTraP2, band interpolation and Boltzmann transport, 5 runs (12 atoms, 6 bands): from 3 s (54 irreducible k-points) to 21 s (2,116 irreducible k-points) on 4 vCPUs (Intel Xeon), summing to 36 s.", "Together these used 1.9 vCPU-hours."]}}